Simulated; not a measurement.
{"series": "Adsorption of SiH(NMe2)3 on NHx-ended nitrides", "what_changes": "the nitride", "about": "These values are gathered from the members' own records, and the series may have further members that aren't given here. A pair of members is compared in the methods that have both. The methods disagree on it if two put it in opposite orders, each by more than any stated margin, and it's otherwise too close to tell if one is within that margin. Signs are counted likewise. A percentage is null where the mean size is within the margin. Agreement between methods doesn't show that they're right.", "quantities": [{"quantity": "adsorption energy, in eV", "methods_and_checks": ["Plane-wave PAW DFT, with one adsorbate in a periodic slab's cell. A learned potential proposed the poses, r²SCAN+rVV10 relaxed the best, and the other functionals took its lowest structure, which they relaxed again on metals and left as it was elsewhere, so another form may be lower in them. Each value is for the lowest structure found in which the adsorbate stays whole, counted from the clean slab and the free adsorbate, and is negative for binding. A member that reacted in every start, or in effect in its lowest structure, is missing. Reactions weren't searched for and no barrier was calculated, so a member with no remark on a lower product may be only metastable too. Members can also differ in their cell, as each one's coverage shows, and unlike surfaces in their slab's thickness and in how fully they're ended."], "members": [{"member": "AlN(0001), with NH₂ on three in four of the top Al atoms and NH₃ on the rest", "note": "1.0 per nm²; no bond to the surface; its class is unchecked against measurements", "r²SCAN+rVV10": -0.63, "rev-vdW-DF2": -0.56, "RPBE-D3": -0.63, "HSE06-D3": -0.69, "ωB97M-V": -0.71}, {"member": "β-Si₃N₄(0001) with 6.0 NH₂ and 6.0 NH per nm²", "note": "0.7 per nm²; hydrogen-bonded; its class is unchecked against measurements", "r²SCAN+rVV10": -0.71, "rev-vdW-DF2": -0.58, "RPBE-D3": -0.71, "HSE06-D3": -0.71, "ωB97M-V": -0.75}, {"member": "TiN(111), with a full layer of NH in the places of the next N", "note": "1.1 per nm²; no bond to the surface; its class is unchecked against measurements", "r²SCAN+rVV10": -0.69, "rev-vdW-DF2": -0.59, "vdW-DF2": -0.63}, {"member": "GaN(0001), with NH₂ on three in four of the top Ga atoms and NH₃ on the rest", "note": "1.0 per nm²; no bond to the surface; its class is unchecked against measurements", "r²SCAN+rVV10": -0.63, "rev-vdW-DF2": -0.53, "RPBE-D3": -0.6, "HSE06-D3": -0.67, "ωB97M-V": -0.7}, {"member": "θ-TaN(0001), with a full layer of NH in the places of the next N", "note": "1.1 per nm²; no bond to the surface; its class is unchecked against measurements", "r²SCAN+rVV10": -0.72, "rev-vdW-DF2": -0.6, "vdW-DF2": -0.65}], "agreement": {"margin": 0.05, "all methods": {"on_each_member's_sign": {"agree": 5, "disagree": 0}, "on_each_pair's_order": {"agree": 2, "disagree": 0, "too_close_to_tell": 8}}, "rev-vdW-DF2 against r²SCAN+rVV10": {"on_each_member's_sign": {"agree": 5, "disagree": 0}, "on_each_pair's_order": {"agree": 2, "disagree": 0, "too_close_to_tell": 8}, "mean_difference": 0.104, "mean_absolute_difference_as_percent_of_the_mean_size": 15.4, "mean_absolute_difference_in_changes_between_members_as_percent_of_their_mean_size": 53.8}, "RPBE-D3 against r²SCAN+rVV10": {"on_each_member's_sign": {"agree": 3, "disagree": 0}, "on_each_pair's_order": {"agree": 2, "disagree": 0, "too_close_to_tell": 1}, "mean_difference": 0.01, "mean_absolute_difference_as_percent_of_the_mean_size": 1.5, "mean_absolute_difference_in_changes_between_members_as_percent_of_their_mean_size": 37.5}, "HSE06-D3 against r²SCAN+rVV10": {"on_each_member's_sign": {"agree": 3, "disagree": 0}, "on_each_pair's_order": {"agree": 0, "disagree": 0, "too_close_to_tell": 3}, "mean_difference": -0.0333, "mean_absolute_difference_as_percent_of_the_mean_size": 5.1, "mean_absolute_difference_in_changes_between_members_as_percent_of_their_mean_size": 75.0}, "ωB97M-V against r²SCAN+rVV10": {"on_each_member's_sign": {"agree": 3, "disagree": 0}, "on_each_pair's_order": {"agree": 0, "disagree": 0, "too_close_to_tell": 3}, "mean_difference": -0.0633, "mean_absolute_difference_as_percent_of_the_mean_size": 9.6, "mean_absolute_difference_in_changes_between_members_as_percent_of_their_mean_size": 50.0}, "vdW-DF2 against r²SCAN+rVV10": {"on_each_member's_sign": {"agree": 2, "disagree": 0}, "on_each_pair's_order": {"agree": 0, "disagree": 0, "too_close_to_tell": 1}, "mean_difference": 0.065, "mean_absolute_difference_as_percent_of_the_mean_size": 9.2, "mean_absolute_difference_in_changes_between_members_as_percent_of_their_mean_size": null}}}]}